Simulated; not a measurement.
{"property": "nucleation of a metal on a surface: a small cluster, flat against heaped", "metal": "Ir", "atoms": 6, "substrate": "TiN(111), with a full layer of NH in the places of the next N", "series": ["Ir clusters on TiN(111), with a full layer of NH in the places of the next N, by the number of atoms", "Clusters of 6 atoms on TiN(111), with a full layer of NH in the places of the next N, by the metal", "Clusters of 6 Ir atoms, by the substrate"], "slab": "The slab was cut from the bulk crystal, with 7 atomic layers, of which 4 are Ti. The lowest 3 are held at the bulk's places. A held layer of O covers its back. Its cell has 120 atoms. The full, ordered layer is an idealised ending.", "method": "Plane-wave PAW DFT, with a dipole correction, a 3×3 k-mesh and 0.15 eV of Gaussian smearing, from which the energies are extrapolated to none. r²SCAN+rVV10 (cutoff 570 eV) chose the structures. RPBE (510 eV) and PBEsol (510 eV) relaxed those again wherever they give a value, with no wider search. All are on r²SCAN+rVV10's lattice. In the DFT code each final energy had a search for lower electronic states with collinear spins, which doesn't try every magnetic order. There is no spin–orbit, zero-point or thermal term, and no vibrations were calculated. The free atom is in each method's lowest state, which needn't be the real atom's.", "search": "The learned potentials PET-MAD-S v1.6.0 and PET-OMat-S v1.0.0 (with D3) and a third one relaxed 578 random, grown and altered starts, some of them as deep as the lone adatom, and any that split or came within 4.3 Å of its periodic image was dropped. r²SCAN+rVV10 at 450 eV on a 2×2 k-mesh shifted off Γ began to relax 23 of their low structures, and went on with 7, of which 4 had the full settings. A potential also chose some of the relaxations' steps, but every structure here ends on DFT's own forces (at most 0.06 eV/Å, or 0.08 in the other relaxed methods). The lone adatom was relaxed from a structure that another search had found.", "definitions": "A cluster is heaped if an atom sits on top of others, or stands over 1.2 Å above one and clearly further from the slab, so an upright one counts. Any other is called flat, and can be tilted, puckered or even three-dimensional. Either may be a saddle. One under which a bond of the slab has parted counts apart, as reacted. Reactions, alloying and defects weren't searched for. But for their difference, the energies are of the lower of flat and heaped, and a positive binding is a gain.", "known_errors": "This method missed our own marks against measurements. In r²SCAN+rVV10, dimers' binding on metals had a median error of 47% (0.09 eV; always guessing the measured median gives 34%), too strong in 6 of 14, with the right sign in 10 of 11 changes over 0.1 eV. Lone atoms' binding, nearly all on metals, had a median error of 26% (0.53 eV; always guessing the measured median gives 15%), too strong in 21 of 26, with the right sign in 48 of 62 changes over 0.1 eV. Whether the flat cluster of six is the lower gave the observed wetting in 50 of 59 pairs, and wrongly said 'wets' in 9 and 'does not wet' in 0, while guessing that metals alone are wetted gets 50. No nitride, silica or passivated face was among these. A search of twice the effort from another seed, on 25 random pairs of this sort, ended over 0.1 eV lower for 8 of 129 structures and as much higher for 1 (by at most 1.2 eV, or 11% of that one's binding against free atoms). It found 6 forms that the first hadn't, and missed 3. With a denser mesh (and a metal one layer thicker) or a wider sheet, the binding per atom of 12 clusters of four against free atoms moved by at most 0.09 eV (2%). Heaped less flat moved by at most 0.11 eV (10% of its mean size), but for one case whose new search missed the lowest heap, by 2.0 eV.", "doubts": ["Some of these results are doubtful; see the notes after them."], "energies_eV": {"heaped less flat, for the whole cluster (positive if flat is lower)": {"r²SCAN+rVV10": -1.92, "RPBE": -1.1, "PBEsol": -2.51}, "binding per atom, against lone adatoms": {"r²SCAN+rVV10": 1.63, "RPBE": 1.65, "PBEsol": 1.0}, "binding of the last atom, against a lone adatom": {"r²SCAN+rVV10": 2.71, "RPBE": 2.68, "PBEsol": 2.27}, "energy per atom over the bulk metal": {"r²SCAN+rVV10": 2.95, "RPBE": 2.52, "PBEsol": 2.94}, "binding per atom, against free atoms": {"r²SCAN+rVV10": 4.63, "RPBE": 4.01, "PBEsol": 5.43}, "binding against two clusters, of 4 and 2 atoms": {"r²SCAN+rVV10": 4.21, "RPBE": 3.95, "PBEsol": 3.47}, "binding against two clusters, of 3 and 3 atoms": {"r²SCAN+rVV10": 4.39, "RPBE": 4.63, "PBEsol": 3.8}}, "agreement_on_the_sign": {"heaped less flat, for the whole cluster (positive if flat is lower)": "all 3 methods agree", "binding per atom, against lone adatoms": "all 3 methods agree"}, "reacted_over_the_lowest_intact_in_r²SCAN+rVV10_eV": -2.74, "structures_in_r²SCAN+rVV10": {"surface_cell_ang": [[10.35, 0.0], [-5.17, 8.96]], "flat": {"shape": "planar", "raised_atoms": 0, "distances_between_neighbours_ang": [2.32, 2.34, 2.34, 2.34, 2.34, 2.36, 2.38, 3.31, 3.31, 3.32, 3.32], "each_atom's_nearest_in_the_slab_ang": ["H 2.58, H 2.89", "H 2.08", "H 2.61, H 2.84", "H 2.07", "H 2.07", "H 2.08"], "heights_over_the_clean_slab's_highest_atom_but_H_ang": [3.32, 3.11, 3.31, 3.1, 3.09, 3.1], "largest_move_of_a_slab_atom_but_H_ang": 0.05, "bader_charge_e": -0.69, "atoms'_Hirshfeld_moments_muB": [-0.6, -1.4, -0.6, -1.4, 1.1, 1.1], "moment_of_the_cell_muB": -1.8, "work_function_eV": 5.2, "binding_within_the_cluster_lifted_off_and_frozen_eV": 22.9, "binding_of_that_frozen_cluster_to_the_slab_eV": 2.95, "distance_to_its_periodic_image_ang": 5.7, "atoms_from_its_middle_ang": ["Ir -1.00 -0.58 0.15", "Ir -2.19 1.43 -0.06", "Ir 1.01 0.58 0.14", "Ir -0.13 2.62 -0.07", "Ir 2.18 -1.43 -0.08", "Ir 0.14 -2.61 -0.07"], "nearest_slab_atoms_ang": ["H 0.00 2.78 -2.12", "H 2.47 -1.51 -2.13", "H -2.45 1.37 -2.13", "H 0.03 -2.92 -2.13", "H 0.02 -0.10 -2.18", "H 2.49 1.33 -2.16", "H -2.46 -1.53 -2.16", "N 0.02 2.88 -3.20", "N 2.60 -1.59 -3.20", "N -2.56 1.39 -3.20", "N 0.02 -3.08 -3.20"]}, "heaped": {"shape": "three-dimensional", "raised_atoms": 4, "distances_between_neighbours_ang": [2.32, 2.33, 2.44, 2.44, 2.45, 2.45, 2.45, 2.46, 2.49], "each_atom's_nearest_in_the_slab_ang": ["N 2.12, N 2.14, H 2.37", "N 2.10, N 2.14, H 2.33", "H 3.28", "H 3.02", "H 3.13", "H 3.28"], "heights_over_the_clean_slab's_highest_atom_but_H_ang": [1.62, 1.57, 3.76, 3.63, 3.71, 3.76], "largest_move_of_a_slab_atom_but_H_ang": 0.2, "bader_charge_e": 0.28, "atoms'_Hirshfeld_moments_muB": [0.3, 0.3, 1.0, 1.0, 1.0, 1.0], "moment_of_the_cell_muB": 4.7, "work_function_eV": 4.2, "binding_within_the_cluster_lifted_off_and_frozen_eV": 23.61, "binding_of_that_frozen_cluster_to_the_slab_eV": 4.16, "distance_to_its_periodic_image_ang": 7.0, "atoms_from_its_middle_ang": ["Ir 1.09 -0.66 -1.39", "Ir -1.06 0.59 -1.44", "Ir 1.66 0.37 0.75", "Ir -0.27 1.66 0.62", "Ir 0.25 -1.63 0.71", "Ir -1.67 -0.33 0.75"], "nearest_slab_atoms_ang": ["N 0.05 1.52 -2.97", "N 0.11 -1.71 -2.95", "N -2.48 -0.12 -2.86", "N 2.60 -0.16 -2.82", "H 0.58 2.03 -2.25", "H -0.52 -2.15 -2.28", "H 3.21 0.31 -2.15", "H -3.15 -0.46 -2.17", "Ti 0.90 -0.09 -4.04", "Ti -1.68 1.42 -4.00", "H -2.52 2.98 -1.98", "H 2.55 -3.05 -2.01", "N -2.56 2.93 -2.99", "N 2.65 -3.10 -3.02"]}, "reacted": {"shape": "planar", "distances_between_neighbours_ang": [2.61, 2.61, 2.61, 2.61, 2.66, 2.66, 3.07, 3.11, 3.11], "each_atom's_nearest_in_the_slab_ang": ["N 1.96, N 2.02, N 2.03", "N 1.96, N 2.02, N 2.03", "N 2.02, N 2.03, N 2.05", "N 2.02, N 2.02, N 2.06", "H 1.63, N 1.98, N 2.04, N 2.04", "N 2.02, N 2.03, N 2.05"], "heights_over_the_clean_slab's_highest_atom_but_H_ang": [0.83, 0.83, 0.81, 0.78, 1.04, 0.81], "slab_bonds_parted": {"H–N": 1, "N–Ti": 6}, "largest_move_of_a_slab_atom_but_H_ang": 0.94, "bader_charge_e": 1.69, "atoms'_Hirshfeld_moments_muB": [0.0, 0.0, 0.0, 0.0, 0.0, 0.0], "moment_of_the_cell_muB": 0.0, "work_function_eV": 3.52, "distance_to_its_periodic_image_ang": 5.5, "atoms_from_its_middle_ang": ["Ir -0.89 1.53 -0.02", "Ir 1.77 0.00 -0.02", "Ir 1.54 -2.60 -0.04", "Ir 1.50 2.60 -0.07", "Ir -0.91 -1.57 0.19", "Ir -3.02 0.04 -0.04"], "nearest_slab_atoms_ang": ["H -1.22 -2.11 1.69", "N -0.04 -0.07 -0.76", "N 3.19 -1.44 -0.12", "N -2.84 2.04 -0.12", "N 3.17 1.46 -0.14", "N -0.32 3.48 -0.14", "N -2.87 -1.98 -0.18", "N -0.28 -3.48 -0.18", "N 2.50 -4.29 -0.70", "N -4.97 0.02 -0.69", "N 2.49 4.31 -0.67", "Ti 0.84 1.45 -2.13", "Ti -1.67 0.00 -2.12", "Ti 0.83 -1.44 -2.12", "H 2.79 -4.75 0.16", "H -5.51 0.04 0.16", "H 2.76 4.78 0.18", "Ti -1.77 3.09 -1.86", "Ti 3.56 0.01 -1.86", "H -3.31 -2.53 0.56", "H -0.54 -4.13 0.56", "H 3.83 1.58 0.63", "H -0.55 4.11 0.63", "H 3.87 -1.53 0.63", "H -3.26 2.59 0.63", "Ti 3.46 -2.84 -1.88", "Ti -4.19 1.57 -1.88", "Ti 0.76 4.42 -1.87", "Ti 3.45 2.87 -1.87", "Ti -4.18 -1.53 -1.87", "Ti -1.75 -3.04 -1.88", "Ti 0.76 -4.39 -1.87", "N 1.72 2.98 -3.17", "N -3.43 0.01 -3.17", "N 1.72 -2.96 -3.17", "N -0.87 1.52 -3.21", "N 1.75 0.00 -3.20"]}}, "lone_adatom": {"binding_against_the_free_atom_eV": {"r²SCAN+rVV10": 3.0, "RPBE": 2.36, "PBEsol": 4.43}, "in_r²SCAN+rVV10": {"each_atom's_nearest_in_the_slab_ang": ["N 1.96, N 1.96, N 1.96"], "heights_over_the_clean_slab's_highest_atom_but_H_ang": [0.71], "largest_move_of_a_slab_atom_but_H_ang": 0.29, "bader_charge_e": 0.27, "atoms'_Hirshfeld_moments_muB": [0.0], "moment_of_the_cell_muB": 0.0, "work_function_eV": 2.74}}, "free_atom's_unpaired_electrons": {"r²SCAN+rVV10": 3.0, "RPBE": 3.0, "PBEsol": 3.0}, "bulk_metal_cohesive_energy_eV": {"r²SCAN+rVV10": 7.58, "RPBE": 6.53, "PBEsol": 8.38}, "clean_slab_in_r²SCAN+rVV10": {"work_function_eV": 2.51}, "other_runs": "Those of the lone adatom, the clean slab and the other references are in this pair's record of two atoms, and each smaller cluster's in its own.", "notes_on_the_results": {"doubts": ["The flat cluster rests on top of the surface's caps, 1.5 Å higher than the foot of the heaped one, which reaches between them, so heaped less flat isn't a preference of shape. Starts at the lone adatom's depth left no lower intact flat one, though a flat one between them may have been missed.", "With 6 Ir a learned potential gave a lower structure that came too near its periodic image, such as an endless chain, so a larger cell may hold a lower and longer shape.", "With 1, 2, 3, 4, 5 and 6 Ir a reacted structure lies lower in r²SCAN+rVV10, so the intact ones that the energies use are only metastable."]}, "run_times": ["relaxations with a learned potential, and not DFT, 5 runs (126 atoms): 1 to 30 s each on one shared H100.", "search for a cluster's structures on the learned potential PET-MAD-S v1.6.0 (126 atoms): 597 s on 8 vCPUs (AMD EPYC).", "search for a cluster's structures on the learned potential PET-OMat-S v1.0.0 (126 atoms): 533 s on 8 vCPUs (AMD EPYC).", "r²SCAN+rVV10 points of a first look at a cluster, in the DFT code, 8 runs (126 atoms): 102 to 296 s each on 16 vCPUs (AMD EPYC).", "r²SCAN+rVV10 points of a first look at a cluster (first steps chosen on PET-OMat-S v1.0.0, corrected to them), in the DFT code, 7 runs (126 atoms): 109 to 179 s each on 16 vCPUs (AMD EPYC).", "r²SCAN+rVV10 points of a first look at a cluster (first steps chosen on PET-MAD-S v1.6.0, corrected to them), in the DFT code, 7 runs (126 atoms): 122 to 352 s each on 16 vCPUs (AMD EPYC, Intel Xeon).", "r²SCAN+rVV10 points that relax a cluster (first steps chosen on PET-OMat-S v1.0.0, corrected to them), in the DFT code, 2 runs (126 atoms): 151 to 289 s each on 16 vCPUs (AMD EPYC).", "r²SCAN+rVV10 points that relax a cluster, with the search for lower states (first steps chosen on PET-OMat-S v1.0.0, corrected to them), in the DFT code, 2 runs (126 atoms): 2,680 to 3,561 s each on 32 vCPUs (AMD EPYC).", "r²SCAN+rVV10 points that relax a cluster, with the search for lower states, in the DFT code (126 atoms): 1,117 s on 32 vCPUs (AMD EPYC).", "search for a cluster's structures at the lone adatom's depth, on the learned potential PET-MAD-S v1.6.0, 2 runs (126 atoms): 244 to 467 s each on 16 vCPUs (AMD EPYC, Intel Xeon).", "search for a cluster's structures at the lone adatom's depth, on the learned potential PET-OMat-S v1.0.0, 2 runs (126 atoms): 250 to 260 s each on 16 vCPUs (AMD EPYC).", "r²SCAN+rVV10 points that relax a cluster (first steps chosen on PET-MAD-S v1.6.0, corrected to them), in the DFT code (126 atoms): 128 s on 8 vCPUs (Intel Xeon).", "r²SCAN+rVV10 points that relax a cluster, with the search for lower states (first steps chosen on PET-MAD-S v1.6.0, corrected to them), in the DFT code (126 atoms): 542 s on 32 vCPUs (AMD EPYC).", "r²SCAN+rVV10 points of a first look at a cluster (first steps chosen on PET-OMat-S v1.0.0, corrected to them), in the DFT code (126 atoms): 53 s on one H100.", "RPBE points that relax a cluster, with the search for lower states (first steps chosen on PET-OMat-S v1.0.0, corrected to them), in the DFT code (126 atoms): 2,999 s on 32 vCPUs (Intel Xeon).", "RPBE points that relax a cluster, with the search for lower states, in the DFT code, 2 runs (126 atoms): 644 to 838 s each on 32 vCPUs (AMD EPYC, Intel Xeon).", "PBEsol points that relax a cluster, with the search for lower states (first steps chosen on PET-OMat-S v1.0.0, corrected to them), in the DFT code (126 atoms): 1,689 s on 32 vCPUs (Intel Xeon).", "r²SCAN+rVV10 single points of a cluster lifted off its slab, with the search for lower states, in the DFT code, 2 runs (6 atoms): 380 to 753 s each on 8 vCPUs (AMD EPYC).", "PBEsol points that relax a cluster, with the search for lower states, in the DFT code (126 atoms): 1,351 s on 32 vCPUs (Intel Xeon)."]}